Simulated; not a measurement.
{"series": "incorporation of an adatom, as the crystal changes (dopant: Sc; its sublattice: cation sites; face: (10-10); cover: none)", "what_changes": "the crystal", "about": "These values are gathered from the members' own records, and the series may have further members that aren't given here. A pair of members is compared in the methods that have both. The methods disagree on it if two put it in opposite orders, each by more than any stated margin, and it's otherwise too close to tell if one is within that margin. Signs are counted likewise. A percentage is null where the mean size is within the margin. Agreement between methods doesn't show that they're right.", "quantities": [{"quantity": "the incorporation energy, in eV", "methods_and_checks": ["Plane-wave PAW DFT on slabs in the DFT code, with no zero-point terms. A learned potential proposed the structures, r²SCAN+rVV10 converged them, and any other method is a single point on those. This sort of energy hasn't been checked against measurements. RPBE has no dispersion term, so can put a state that dispersion binds, as it does a large adsorbed molecule, far too high. The methods' agreement is therefore also counted without it."], "members": [{"member": "AlN", "r²SCAN+rVV10": -0.46, "HSE06-D3(BJ)": -0.61, "rev-vdW-DF2": -0.54, "RPBE": -0.49}, {"member": "GaN", "r²SCAN+rVV10": -1.64, "HSE06-D3(BJ)": -1.75, "rev-vdW-DF2": -1.63, "RPBE": -1.68}, {"member": "InN", "note": "The program warned of one of its states in HSE06-D3(BJ).", "r²SCAN+rVV10": -1.7, "HSE06-D3(BJ)": -1.83, "rev-vdW-DF2": -1.71, "RPBE": -1.77}], "agreement": {"margin": 0.03, "all methods but RPBE": {"on_each_member's_sign": {"agree": 3, "disagree": 0}, "on_each_pair's_order": {"agree": 3, "disagree": 0}}, "all methods": {"on_each_member's_sign": {"agree": 3, "disagree": 0}, "on_each_pair's_order": {"agree": 3, "disagree": 0}}, "HSE06-D3(BJ) against r²SCAN+rVV10": {"on_each_member's_sign": {"agree": 3, "disagree": 0}, "on_each_pair's_order": {"agree": 3, "disagree": 0}, "mean_difference": -0.13, "mean_absolute_difference_as_percent_of_the_mean_size": 10.3, "mean_absolute_difference_in_changes_between_members_as_percent_of_their_mean_size": 3.2}, "rev-vdW-DF2 against r²SCAN+rVV10": {"on_each_member's_sign": {"agree": 3, "disagree": 0}, "on_each_pair's_order": {"agree": 3, "disagree": 0}, "mean_difference": -0.0267, "mean_absolute_difference_as_percent_of_the_mean_size": 2.6, "mean_absolute_difference_in_changes_between_members_as_percent_of_their_mean_size": 7.3}, "RPBE against r²SCAN+rVV10": {"on_each_member's_sign": {"agree": 3, "disagree": 0}, "on_each_pair's_order": {"agree": 3, "disagree": 0}, "mean_difference": -0.0467, "mean_absolute_difference_as_percent_of_the_mean_size": 3.7, "mean_absolute_difference_in_changes_between_members_as_percent_of_their_mean_size": 3.2}}}]}